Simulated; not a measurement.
{"formula": "SnAs2O4", "space_group": "P2_1/c", "property": "Bader charges", "method": {"name": "r²SCAN, with Bader's analysis of the density", "program": "our DFT code", "known_error": "In our tests on over 100 crystals, our DFT code's and VASP's mean charges of an element differed by 0.01 e in the median, and by about 0.3 e at most, in perchlorates, where our DFT code's match a calculation with all the electrons."}, "notes": ["Sites are numbered by element in the order of the structure's list, and are given only where an element's atoms differ by 0.05 e or more.", "A Bader charge is not an oxidation state: in a salt it's usually smaller, and in an alloy it also counts how the atoms share the space.", "Our own script averages the atoms' charges, and gives any maximum of the density on a bond between two like atoms of a non-metal or metalloid to those atoms.", "The values leave out spin–orbit coupling.", "The remaining notes are on the crystal's structure and ground state.", "The gap in r²SCAN is typically 20 to 30% too narrow, by our tests."], "structure": {"cell": {"a": 7.123, "b": 11.925, "c": 6.046, "beta": 112.58}, "sites": [["Sn", "4e", 0.0084, 0.1614, 0.0778], ["As", "4e", 0.2905, 0.0875, 0.7112], ["As", "4e", 0.3767, 0.643, 0.0085], ["O", "4e", 0.1753, 0.1977, 0.5116], ["O", "4e", 0.1785, 0.7276, 0.8163], ["O", "4e", 0.2149, 0.524, 0.9913], ["O", "4e", 0.4504, 0.5988, 0.7655]], "relaxed_in": "r²SCAN", "starting_structure": "a guess, made by putting other elements into another crystal's structure, and relaxing or resizing it with learned potentials"}, "values": {"mean_charges_e": {"Sn": 1.46, "As": 1.78, "O": -1.25}, "charges_of_unlike_sites_e": {"O1": -1.28, "O2": -1.28, "O3": -1.22, "O4": -1.23}, "mean_basin_volumes_Å3": {"Sn": 23.4, "As": 18.1, "O": 14.7}}, "ground_state": {"method": "r²SCAN", "program": "our DFT code", "energy_above_hull_meV_per_atom": 93, "magnetic_order": "none"}, "run_times": {"this_property": ["Our DFT code, r²SCAN single point with Bader charges (28 atoms, 90 k-points): 20 s on 16 vCPUs (AMD EPYC)."]}}